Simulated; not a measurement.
{"formula": "La4IrIn3", "space_group": "P4/mmm", "property": "plasma frequency and Fermi velocity", "method": {"name": "r²SCAN", "program": "The DFT code and BoltzTraP2 26.3.1", "known_error": "In our tests on 28 metals, its plasma frequencies missed the measured ones by 13% in the median and were mostly too high, most of all in the magnets Fe and FeSn, at 1.7 and 2.6 times the measured."}, "notes": ["BoltzTraP2 interpolated the bands from 255 irreducible k-points. The sums over the Fermi surface are at 300 K, without spin–orbit coupling. The plasma frequency is Drude's, unscreened. All electrons are taken to have one mean free path λ, which isn't calculated. Correlations that make electrons heavier are left out.", "These are the figures of the magnetic order that is given, and can change much with that order."], "caution": "The crystal's structure or ground state is in some doubt; see the notes after the results.", "values": {"plasma_frequency_eV": 3.55, "rms_fermi_velocity_1e5_m_per_s": 4.23, "resistivity_times_mean_free_path_1e-16_ohm_m2": 18.5, "lowest_plasma_frequency_eV": 2.39, "highest_plasma_frequency_eV": 4.01, "resistivity_times_mean_free_path_along_best_axis_1e-16_ohm_m2": 14.8, "resistivity_times_mean_free_path_along_worst_axis_1e-16_ohm_m2": 36.9, "spin_polarisation_of_current_percent": -7}, "structure": {"cell": {"a": 3.627, "c": 17.508}, "sites": [["La", "2g", 0, 0, 0.0985], ["La", "2g", 0, 0, 0.368], ["Ir", "1c", 0.5, 0.5, 0], ["In", "1d", 0.5, 0.5, 0.5], ["In", "2h", 0.5, 0.5, 0.2383]], "relaxed_in": "r²SCAN", "starting_structure": "a guess, made by putting other elements into a known structure and scaling its cell"}, "ground_state": {"method": "r²SCAN", "program": "dft", "energy_above_hull_meV_per_atom": 67, "magnetic_order": "ferromagnetic", "kind_of_order_is_decided_in_this_method": false}, "notes_on_the_results": {"notes": ["The plasma frequency is 4.01 eV in the ab plane and 2.39 along c, with a root mean square of 3.55.", "The resistivity times λ is 14.8 × 10⁻¹⁶ Ω m² in the ab plane and 36.9 along c, with a harmonic mean of 18.5.", "The mean plasma frequency is 2.42 eV for the majority spin and 2.60 eV for the minority spin, which add in squares. In these sums the two spins have 0.37 and 0.41 states per eV and atom, with root-mean-square velocities of 4.16 and 4.29 × 10⁵ m/s. With one relaxation time, the current's spin polarisation is 7%, in favour of the minority spin.", "The remaining notes are on the crystal's structure and ground state.", "The magnetic order is undecided, since the lowest states are too close to rank with confidence. DFT often gives a metal weak moments that the real one lacks, so this one's may not be real."]}, "run_times": {"this_property": ["r²SCAN single point with band energies, 5 runs (8 atoms, 392 k-points, spin-polarised): from 21 s (bands at 45 k-points) to 56 s (bands at 320 k-points) on 16 vCPUs (AMD EPYC), summing to 3.0 min.", "BoltzTraP2, band interpolation and Boltzmann transport, 3 runs (8 atoms): from 6 s (16 bands, 45 irreducible k-points) to 10 s (18 bands, 255 irreducible k-points) on 4 vCPUs (AMD EPYC), summing to 25 s.", "Together these used 49 vCPU-minutes."]}}